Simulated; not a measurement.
{"reaction": "NbF5 + GeH4 → NbHF4 + GeH3F", "what": "Exchange of ligands in the gas: F on Nb changes places with H on the Ge of GeH4.", "about": "One reaction of two uncharged molecules in the gas. The first is a precursor for atomic layer or chemical vapour deposition, a fragment of one or the product of its earlier exchanges, and the other a co-reactant, etchant, by-product or radical that it may meet. Such reactions run where doses overlap, and are only analogues of those on a surface. The reaction was listed by rule, so the same pair may react faster in another way, and its molecules may never have been made. Each is taken as a monomer, though some, such as BH3 and many of Al's, dimerise. Formulas show which atoms are joined, and no multiple bonds.", "method": {"program": "PySCF 2.15.1, in Gaussian basis sets with density fitting. Elements beyond Kr have scalar-relativistic core potentials, and lighter ones no relativity.", "search": "The learned potential OrbMol-v2 searched each molecule's shapes, conformers and spins. It sought the path from random guesses with the bonds half made, and by drawing the free molecules together, and followed each saddle down on both sides. Isomers of one complex are taken to interconvert freely.", "structures": "The lowest few forms of each molecule and the lowest path's saddles were relaxed in ωB97X-D3(BJ), in def2-TZVP with def2-SVP on C and H. So were that path's intermediates, and the reactants' complex and the deepest one where the potential binds them by over 34 kJ/mol, in one whole spin. That functional also gave the harmonic vibrations (by finite differences), the dipoles, the Mayer bond orders and the Hirshfeld charges, whose free atoms are spherical, spin-restricted Hartree–Fock ones.", "energies": "Single points on those structures in def2-TZVPD, with no counterpoise correction. ωB97M-V is the main method, and each molecule has the spin that is lowest in it. Open shells are unrestricted, and so is a singlet saddle, pair's complex or molecule with a partly filled d shell, where ωB97X-D3(BJ) finds that lower. Those states were tested for stability only in that functional, from which the others start. The d⁰ molecules of Cr, Ru and Os were tested too, unless a doubt says otherwise, but are taken as open shells only where all four functionals prefer that by 8 kJ/mol or more, since exact exchange favours it. Other singlet molecules are restricted and untested. r²SCAN has no exact exchange, and usually puts barriers too low. Spin–orbit coupling is left out, but for the levels of free O, OH and halogen atoms, which are from separate first-order PBE0 runs in our DFT code.", "CCSD(T)": "On restricted Hartree–Fock orbitals with a frozen core, in def2-TZVPP, plus MP2's change on going to def2-QZVPP. It isn't extrapolated to a complete basis. Transition metals' outer s and p shells, and the d shells of Ga to Br and In to I, are correlated in these valence bases with no counterpoise correction, which overbinds their saddles and complexes (by up to 26 kJ/mol, or 39%, in a few tests in MP2).", "thermal_terms": "Ideal gases at 1 bar, of rigid rotors with unscaled harmonic vibrations, each in one conformer. The entropy of modes under about 100 cm⁻¹ is damped by Grimme's formula. All the methods share these terms.", "rates": "Transition-state theory from the free reactants over each saddle, with Eckart's tunnelling. That is in series with their meeting, as hard spheres 5 Å across, and with the products' parting, by detailed balance with such a meeting (or for a single product, with its falling apart at kT/h). They're forward rates, in the limit of high pressure, with any complex in a steady state. An error of 10 kJ/mol changes one eightfold at 300 °C. The shared entropies' error can be tenfold too, and isn't in the spread."}, "known_errors": ["Against measurements on small molecules, ωB97M-V missed three of our five marks. Its reaction enthalpies are off by 7 kJ/mol on average (8%) in 27 cases with no transition metal, which passed, and by 20 (24%) in 14 with one, which missed. Its 16 rates of abstraction are off threefold on average, which passed. Its 12 other rates are off twentyfold, and their changes between like cases by 106%, which missed. The worst are its only two of transition metals: Ti(NMe2)4 with NH3 is ten million times too slow, for no known reason, and Fe(CO)4 with H2, which changes spin, 20,000 times too fast. Its 20 activation energies are off by 7 kJ/mol (42%), which missed. In that order CCSD(T), which lacks that Ti case, is off by 6%, 16%, elevenfold, eightfold and 21%. Four more cases have no calculated rate. Nearly all the rates are of silanes and germanes, and none is of Mo, W, Ru, Rh or Ir, nor of an exchange between centres, a silylation, an addition to an oxo or a transfer of O.", "In 47 random cases with a rate, most of them small, a separate search from other random starts gave one over ten times higher in 1 (2%), by 300,000 times, and over ten times lower in 2.", "DFT refines only the potential's lowest saddle for a stage, unless that fails. "], "molecules": {"NbF5": {"spin": "singlet", "reacting_bonds": ["Nb–F 1.87 Å, order 0.93"], "charges_e": ["Nb +1.16"], "dipole_D": 0.01, "symmetry_number": 6}, "GeH4": {"spin": "singlet", "reacting_bonds": ["Ge–H 1.53 Å, order 0.96"], "charges_e": ["Ge +0.24"], "dipole_D": 0.0, "symmetry_number": 12}, "NbHF4": {"spin": "singlet", "reacting_bonds": ["Nb–H 1.73 Å, order 0.96"], "charges_e": ["Nb +1.05"], "dipole_D": 0.09, "symmetry_number": 2}, "GeH3F": {"spin": "singlet", "reacting_bonds": ["Ge–F 1.75 Å, order 0.92"], "charges_e": ["Ge +0.41"], "dipole_D": 2.18, "symmetry_number": 3}}, "reaction_enthalpy_at_298_K_kJ_mol": {"ωB97M-V": 104.6, "PW6B95-D3(BJ)": 104.7, "PBE0-D3(BJ)": 108.5, "r²SCAN-D4": 119.6, "CCSD(T)": 109.0, "range": "15.0 kJ/mol, 14% of their mean size", "signs": "agree"}, "of_which_zero_point_kJ_mol": 2.5, "reaction_entropy_at_298_K_J_mol_K": 24.3, "ωB97M-V_reaction_free_energy_at_1_bar_kJ_mol": {"100 °C": 95.4, "200 °C": 92.8, "300 °C": 90.1, "400 °C": 87.4}, "paths": [{"whole_spin": "singlet", "tries": 192, "path": "The lowest found. A lower one may exist.", "stages": [{"saddle_between": "the reactants' complex and the products' complex, by descents in DFT", "imaginary_mode_cm-1": "303i", "enthalpy_over_the_free_reactants_at_298_K_kJ_mol": {"ωB97M-V": 99.4, "PW6B95-D3(BJ)": 97.3, "PBE0-D3(BJ)": 101.1, "r²SCAN-D4": 100.5, "CCSD(T)": 101.2, "range": "3.9 kJ/mol, 4% of their mean size", "signs": "agree"}, "of_which_zero_point_kJ_mol": 6.1, "entropy_at_298_K_J_mol_K": -132.3, "parting": ["Nb–F 2.07 Å, order 0.44", "Ge–H 1.83 Å, order 0.33"], "forming": ["Nb–H 1.86 Å, order 0.61", "Ge–F 2.01 Å, order 0.39"], "other_bonds_between_the_two": ["Nb–Ge 3.17 Å, order 0.18"], "charge_on_the_first_reactants_atoms_e": -0.13, "structure_Å": "Nb 0.00 0.00 0.00; F -0.77 -1.66 0.18; F -1.38 1.22 -0.12; F 1.17 1.70 -0.16; F 0.31 -0.28 -1.81; F 0.33 0.09 1.83; Ge 3.03 0.94 0.02; H 3.36 2.40 0.38; H 3.40 0.59 -1.42; H 1.81 -0.43 0.04; H 3.68 0.05 1.09"}], "lowest_complexes_found": [{"what": "the products' complex", "enthalpy_over_the_free_reactants_at_298_K_kJ_mol": {"ωB97M-V": 57.3, "PW6B95-D3(BJ)": 61.1, "PBE0-D3(BJ)": 70.9, "r²SCAN-D4": 74.8, "range": "17.5 kJ/mol, 27% of their mean size", "signs": "agree"}, "entropy_at_298_K_J_mol_K": -123.3, "parting": ["Nb–F 2.30 Å, order 0.21", "Ge–H 4.08 Å, order 0.00"], "forming": ["Nb–H 1.73 Å, order 0.96", "Ge–F 1.80 Å, order 0.69"], "charge_on_the_first_reactants_atoms_e": -0.22}]}], "rates": {"°C": [100, 200, 300, 400], "log10_rate_constant_cm3_per_molecule_and_s": {"ωB97M-V": [-27.3, -24.2, -22.2, -20.7], "PW6B95-D3(BJ)": [-27.0, -24.0, -22.0, -20.6], "PBE0-D3(BJ)": [-27.5, -24.4, -22.3, -20.8], "r²SCAN-D4": [-27.5, -24.3, -22.3, -20.8], "CCSD(T)": [-27.5, -24.4, -22.3, -20.9], "range": [0.5, 0.4, 0.3, 0.3]}, "ωB97M-V_log10_chance_per_collision": [-17.8, -14.7, -12.7, -11.3], "ωB97M-V_limited_at_300_°C_by": "a saddle", "ωB97M-V_tunnelling_factor_at_the_highest_saddle": [1.0, 1.0, 1.0, 1.0]}, "run_times": ["search over shapes, conformers and spins, with the learned potential OrbMol-v2, 4 runs (5 to 6 atoms): 10 to 25 s each on 4 vCPUs (AMD EPYC, Intel Xeon).", "ωB97X-D3(BJ) relaxations and vibrations, and single points in four functionals, in PySCF, 2 runs (6 atoms): 133 to 174 s each on 8 vCPUs (AMD EPYC).", "ωB97X-D3(BJ) relaxations and vibrations, and single points in four functionals, in PySCF, 2 runs (5 atoms): 24 to 65 s each on 4 vCPUs (AMD EPYC, Intel Xeon).", "search for a reaction's path, with the learned potential OrbMol-v2, 2 runs (11 atoms): 312 to 390 s each on 16 vCPUs (AMD EPYC, Intel Xeon).", "ωB97X-D3(BJ) saddle search and vibrations, and single points in four functionals, in PySCF (11 atoms): 1,679 s on 8 vCPUs (AMD EPYC).", "ωB97X-D3(BJ) relaxation of a complex, its vibrations, and single points in four functionals, in PySCF (11 atoms): 921 s on 8 vCPUs (Intel Xeon).", "CCSD(T) in a triple-zeta basis, and MP2 in that and a quadruple-zeta one, in PySCF (11 atoms): 3,263 s on 16 vCPUs (AMD EPYC).", "CCSD(T) in a triple-zeta basis, and MP2 in that and a quadruple-zeta one, in PySCF, 2 runs (6 atoms): 269 to 463 s each on 8 vCPUs (AMD EPYC).", "CCSD(T) in a triple-zeta basis, and MP2 in that and a quadruple-zeta one, in PySCF, 2 runs (5 atoms): 44 to 47 s each on 4 vCPUs (AMD EPYC, Intel Xeon)."]}